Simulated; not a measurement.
{"series": "F in conducting nitrides, at vacancies", "what_changes": "the host", "about": "These values are gathered from the members' own records, and the series may have further members that aren't given here. A pair of members is compared in the methods that have both. The methods disagree on it if two put it in opposite orders, each by more than any stated margin, and it's otherwise too close to tell if one is within that margin. Signs are counted likewise. A percentage is null where the mean size is within the margin. Agreement between methods doesn't show that they're right.", "quantities": [{"quantity": "the static solution energy from the guest's element, with the removed atom going to its own pure element, in eV", "methods_and_checks": ["The guest's element is taken as F₂ gas. Calculated in VASP, in an ideal crystal, at r²SCAN's structures, which began from learned potentials' searches. The other methods are single points. We found no sound measurement for this sort of guest and host, so these values are unchecked."], "members": [{"member": "TiN (N site)", "r²SCAN": -0.29, "r²SCAN+rVV10": -0.17, "PBEsol": -0.13, "RPBE": -0.56}, {"member": "TiN (Ti site)", "r²SCAN": 3.44, "r²SCAN+rVV10": 3.53, "PBEsol": 4.37, "RPBE": 3.75}, {"member": "Ti₂AlN (Al site)", "r²SCAN": -1.41, "r²SCAN+rVV10": -1.42, "PBEsol": -1.18, "RPBE": -1.0}, {"member": "Ti₂AlN (N site)", "r²SCAN": 1.19, "r²SCAN+rVV10": 1.25, "PBEsol": 1.61, "RPBE": 1.21}, {"member": "Ti₂AlN (Ti site)", "r²SCAN": -0.02, "r²SCAN+rVV10": 0.03, "PBEsol": 0.47, "RPBE": 0.28}, {"member": "Ti₂N (N site)", "r²SCAN": 0.91, "r²SCAN+rVV10": 0.96, "PBEsol": 1.25, "RPBE": 0.97}, {"member": "Ti₂N (Ti site)", "r²SCAN": -0.34, "r²SCAN+rVV10": -0.31, "PBEsol": 0.2, "RPBE": 0.07}, {"member": "ordered TiAlN₂ (Al site)", "note": "That vacancy isn't a plain one: when alone a host atom takes another element's site, and with the guest a host atom takes another element's site.", "r²SCAN": 1.47, "r²SCAN+rVV10": 1.51, "PBEsol": 2.27, "RPBE": 1.74}, {"member": "ordered TiAlN₂ (N site)", "r²SCAN": 0.18, "r²SCAN+rVV10": 0.27, "PBEsol": 0.19, "RPBE": -0.14}, {"member": "ordered TiAlN₂ (Ti site)", "note": "That vacancy isn't a plain one: when alone a host atom takes another element's site, and with the guest a host atom takes another element's site.", "r²SCAN": 2.58, "r²SCAN+rVV10": 2.63, "PBEsol": 3.55, "RPBE": 2.93}, {"member": "ordered Ti₂CN (C site)", "note": "In the lowest interstitial at least one of the host's atoms has left its own site, which may take a high barrier. The values assume that such an atom stays near, though it may go off altogether and leave the guest with a vacancy. By the quicker settings, the guest in the undisturbed crystal lies about 1.6 eV higher, and would have a higher solution energy, a stronger binding to vacancies and perhaps a lower barrier, by up to that much. That vacancy isn't a plain one: when alone a host atom takes another element's site, and with the guest a host atom takes another element's site. Its own record lists a doubt.", "r²SCAN": -2.76, "r²SCAN+rVV10": -2.79, "PBEsol": -2.7, "RPBE": -2.44}, {"member": "ordered Ti₂CN (N site)", "note": "In the lowest interstitial at least one of the host's atoms has left its own site, which may take a high barrier. The values assume that such an atom stays near, though it may go off altogether and leave the guest with a vacancy. By the quicker settings, the guest in the undisturbed crystal lies about 1.6 eV higher, and would have a higher solution energy, a stronger binding to vacancies and perhaps a lower barrier, by up to that much. Its own record lists a doubt.", "r²SCAN": -1.08, "r²SCAN+rVV10": -0.97, "PBEsol": -0.79, "RPBE": -1.26}, {"member": "ordered Ti₂CN (Ti site)", "note": "In the lowest interstitial at least one of the host's atoms has left its own site, which may take a high barrier. The values assume that such an atom stays near, though it may go off altogether and leave the guest with a vacancy. By the quicker settings, the guest in the undisturbed crystal lies about 1.6 eV higher, and would have a higher solution energy, a stronger binding to vacancies and perhaps a lower barrier, by up to that much. That vacancy isn't a plain one: with the guest a host atom leaves its site. Its own record lists a doubt.", "r²SCAN": 2.72, "r²SCAN+rVV10": 2.82, "PBEsol": 2.72, "RPBE": 2.44}, {"member": "V₂N (N site)", "note": "N has 2 kinds of site, and its lowest vacancy found is on the Wyckoff site 2d with or without the guest.", "r²SCAN": 1.91, "r²SCAN+rVV10": 1.99, "PBEsol": 2.32, "RPBE": 1.85}, {"member": "V₂N (V site)", "r²SCAN": 0.1, "r²SCAN+rVV10": 0.13, "PBEsol": 0.77, "RPBE": 0.59}, {"member": "hexagonal VN (N site)", "r²SCAN": 0.15, "r²SCAN+rVV10": 0.24, "PBEsol": 0.73, "RPBE": 0.33}, {"member": "hexagonal VN (V site)", "r²SCAN": 4.19, "r²SCAN+rVV10": 4.27, "PBEsol": 4.56, "RPBE": 4.16}, {"member": "ZrN (N site)", "r²SCAN": 0.28, "r²SCAN+rVV10": 0.37, "PBEsol": 0.37, "RPBE": 0.06}, {"member": "ZrN (Zr site)", "r²SCAN": 0.92, "r²SCAN+rVV10": 1.07, "PBEsol": 2.17, "RPBE": 1.45}, {"member": "Nb₂N (N site)", "note": "N has 2 kinds of site, and its lowest vacancy found is on the Wyckoff site 2d with or without the guest.", "r²SCAN": 1.84, "r²SCAN+rVV10": 1.93, "PBEsol": 2.34, "RPBE": 1.92}, {"member": "Nb₂N (Nb site)", "r²SCAN": -0.3, "r²SCAN+rVV10": -0.25, "PBEsol": 0.26, "RPBE": 0.17}, {"member": "Nb₄N₃ (N site)", "note": "This crystal has empty places, and in the lowest interstitial at least one of its atoms has left its own site, which may take a high barrier. N has 2 kinds of site, and its lowest vacancy found is on the Wyckoff site 4d with or without the guest. Its own record lists a doubt.", "r²SCAN": 0.35, "r²SCAN+rVV10": 0.46, "PBEsol": 0.62, "RPBE": 0.25}, {"member": "Nb₄N₃ (Nb site)", "note": "This crystal has empty places, and in the lowest interstitial at least one of its atoms has left its own site, which may take a high barrier. Nb has 2 kinds of site, and its lowest vacancy found is on the Wyckoff site 4e with or without the guest. Its own record lists a doubt.", "r²SCAN": -1.59, "r²SCAN+rVV10": -1.44, "PBEsol": -0.7, "RPBE": -1.16}, {"member": "hexagonal NbN (N site)", "r²SCAN": 1.21, "r²SCAN+rVV10": 1.29, "PBEsol": 1.79, "RPBE": 1.37}, {"member": "hexagonal NbN (Nb site)", "r²SCAN": 1.35, "r²SCAN+rVV10": 1.44, "PBEsol": 1.64, "RPBE": 1.44}, {"member": "orthorhombic MoN (Mo site)", "note": "That vacancy isn't a plain one: with the guest a host atom leaves its site. Its own record lists a doubt.", "r²SCAN": 0.42, "r²SCAN+rVV10": 0.55, "PBEsol": 1.18, "RPBE": 0.66}, {"member": "orthorhombic MoN (N site)", "note": "Its own record lists a doubt.", "r²SCAN": -0.1, "r²SCAN+rVV10": 0.04, "PBEsol": 0.83, "RPBE": 0.2}, {"member": "HfN (Hf site)", "r²SCAN": -0.08, "r²SCAN+rVV10": 0.1, "PBEsol": 1.21, "RPBE": 0.37}, {"member": "HfN (N site)", "r²SCAN": 1.31, "r²SCAN+rVV10": 1.4, "PBEsol": 1.31, "RPBE": 1.03}, {"member": "Ta₂N (N site)", "note": "N has 2 kinds of site, and its lowest vacancy found is on the Wyckoff site 2d alone, and on the site 1a with the guest, so the binding energy includes that move.", "r²SCAN": 2.0, "r²SCAN+rVV10": 2.1, "PBEsol": 2.59, "RPBE": 2.07}, {"member": "Ta₂N (Ta site)", "r²SCAN": -0.48, "r²SCAN+rVV10": -0.43, "PBEsol": 0.02, "RPBE": -0.05}, {"member": "Ta₄N₅ (N site)", "note": "N has 2 kinds of site, and its lowest vacancy found is on the Wyckoff site 8h alone, and on the site 2b with the guest, so the binding energy includes that move.", "r²SCAN": -0.33, "r²SCAN+rVV10": -0.16, "PBEsol": 0.24, "RPBE": -0.28}, {"member": "Ta₄N₅ (Ta site)", "r²SCAN": 0.89, "r²SCAN+rVV10": 1.04, "PBEsol": 2.46, "RPBE": 1.55}, {"member": "Ta₅N₆ (N site)", "note": "Its own record lists a doubt.", "r²SCAN": -0.47, "r²SCAN+rVV10": -0.43, "PBEsol": 0.0, "RPBE": -0.31}, {"member": "Ta₅N₆ (Ta site)", "note": "Ta has 2 kinds of site, and its lowest vacancy found is on the Wyckoff site 4d alone, and on the site 6g with the guest, so the binding energy includes that move. The guest is hardly bound, or repelled, at the places tried near that vacancy, and one further off may bind it more. Its own record lists a doubt.", "r²SCAN": -0.57, "r²SCAN+rVV10": -0.43, "PBEsol": 0.67, "RPBE": -0.07}, {"member": "ordered Ta₄N₃ (N site)", "note": "N has 2 kinds of site, and its lowest vacancy found is on the Wyckoff site 4d alone, and on the site 2a with the guest, so the binding energy includes that move.", "r²SCAN": 0.83, "r²SCAN+rVV10": 0.9, "PBEsol": 1.23, "RPBE": 0.85}, {"member": "ordered TiTaN₂ (N site)", "note": "Its own record lists a doubt.", "r²SCAN": -0.38, "r²SCAN+rVV10": -0.24, "PBEsol": 0.23, "RPBE": -0.34}, {"member": "ordered TiTaN₂ (Ta site)", "note": "That vacancy isn't a plain one: when alone a host atom takes another element's site, and with the guest a host atom takes another element's site. Its own record lists a doubt.", "r²SCAN": -1.2, "r²SCAN+rVV10": -1.1, "PBEsol": 0.7, "RPBE": -0.07}, {"member": "ordered TiTaN₂ (Ti site)", "note": "Its own record lists a doubt.", "r²SCAN": 0.56, "r²SCAN+rVV10": 0.66, "PBEsol": 2.21, "RPBE": 1.45}, {"member": "ε-TaN (N site)", "note": "Its own record lists a doubt.", "r²SCAN": 2.39, "r²SCAN+rVV10": 2.46, "PBEsol": 2.58, "RPBE": 2.25}, {"member": "ε-TaN (Ta site)", "note": "Ta has 2 kinds of site, and its lowest vacancy found is on the Wyckoff site 2d with or without the guest. Its own record lists a doubt.", "r²SCAN+rVV10": 0.2, "PBEsol": 0.61, "RPBE": 0.25}, {"member": "θ-TaN (N site)", "r²SCAN": 2.71, "r²SCAN+rVV10": 2.79, "PBEsol": 3.01, "RPBE": 2.7}, {"member": "θ-TaN (Ta site)", "r²SCAN": 1.09, "r²SCAN+rVV10": 1.18, "PBEsol": 1.45, "RPBE": 1.16}, {"member": "NbO-type WN (N site)", "note": "This crystal has empty places, and in the lowest interstitial at least one of its atoms has left its own site, which may take a high barrier. By the quicker settings, the guest in the undisturbed crystal lies about 2.6 eV higher, and would have a higher solution energy, a stronger binding to vacancies and perhaps a lower barrier, by up to that much. Its own record lists a doubt.", "r²SCAN": -1.41, "r²SCAN+rVV10": -1.31, "PBEsol": -0.92, "RPBE": -1.22}, {"member": "NbO-type WN (W site)", "note": "This crystal has empty places, and in the lowest interstitial at least one of its atoms has left its own site, which may take a high barrier. By the quicker settings, the guest in the undisturbed crystal lies about 2.6 eV higher, and would have a higher solution energy, a stronger binding to vacancies and perhaps a lower barrier, by up to that much. That vacancy isn't a plain one: with the guest a host atom leaves its site. Its own record lists a doubt.", "r²SCAN": -0.45, "r²SCAN+rVV10": -0.35, "PBEsol": 0.34, "RPBE": 0.02}]}, {"quantity": "the static binding energy of an interstitial guest to the vacancy, positive where they attract, in eV", "methods_and_checks": ["Calculated in VASP, in an ideal crystal, at r²SCAN's structures, which began from learned potentials' searches. The other methods are single points. We found no sound measurement for this sort of guest and host, so these values are unchecked."], "members": [{"member": "TiN (N site)", "r²SCAN": 5.67, "r²SCAN+rVV10": 5.72, "PBEsol": 5.7, "RPBE": 5.43}, {"member": "TiN (Ti site)", "r²SCAN": 1.94, "r²SCAN+rVV10": 2.02, "PBEsol": 2.04, "RPBE": 1.81}, {"member": "Ti₂AlN (Al site)", "r²SCAN": 2.05, "r²SCAN+rVV10": 2.06, "PBEsol": 1.94, "RPBE": 1.93}, {"member": "Ti₂AlN (N site)", "r²SCAN": 1.13, "r²SCAN+rVV10": 1.15, "PBEsol": 1.03, "RPBE": 0.87}, {"member": "Ti₂AlN (Ti site)", "r²SCAN": 1.0, "r²SCAN+rVV10": 1.0, "PBEsol": 0.92, "RPBE": 0.94}, {"member": "Ti₂N (N site)", "r²SCAN": 0.73, "r²SCAN+rVV10": 0.74, "PBEsol": 0.95, "RPBE": 0.72}, {"member": "Ti₂N (Ti site)", "r²SCAN": 1.3, "r²SCAN+rVV10": 1.31, "PBEsol": 1.35, "RPBE": 1.33}, {"member": "ordered TiAlN₂ (Al site)", "note": "That vacancy isn't a plain one: when alone a host atom takes another element's site, and with the guest a host atom takes another element's site.", "r²SCAN": 1.35, "r²SCAN+rVV10": 1.43, "PBEsol": 1.15, "RPBE": 0.98}, {"member": "ordered TiAlN₂ (N site)", "r²SCAN": 5.84, "r²SCAN+rVV10": 5.91, "PBEsol": 5.52, "RPBE": 5.2}, {"member": "ordered TiAlN₂ (Ti site)", "note": "That vacancy isn't a plain one: when alone a host atom takes another element's site, and with the guest a host atom takes another element's site.", "r²SCAN": 1.48, "r²SCAN+rVV10": 1.58, "PBEsol": 1.3, "RPBE": 1.09}, {"member": "ordered Ti₂CN (C site)", "note": "In the lowest interstitial at least one of the host's atoms has left its own site, which may take a high barrier. The values assume that such an atom stays near, though it may go off altogether and leave the guest with a vacancy. By the quicker settings, the guest in the undisturbed crystal lies about 1.6 eV higher, and would have a higher solution energy, a stronger binding to vacancies and perhaps a lower barrier, by up to that much. That vacancy isn't a plain one: when alone a host atom takes another element's site, and with the guest a host atom takes another element's site. Its own record lists a doubt.", "r²SCAN": 5.09, "r²SCAN+rVV10": 5.19, "PBEsol": 4.43, "RPBE": 4.35}, {"member": "ordered Ti₂CN (N site)", "note": "In the lowest interstitial at least one of the host's atoms has left its own site, which may take a high barrier. The values assume that such an atom stays near, though it may go off altogether and leave the guest with a vacancy. By the quicker settings, the guest in the undisturbed crystal lies about 1.6 eV higher, and would have a higher solution energy, a stronger binding to vacancies and perhaps a lower barrier, by up to that much. Its own record lists a doubt.", "r²SCAN": 5.13, "r²SCAN+rVV10": 5.23, "PBEsol": 4.48, "RPBE": 4.38}, {"member": "ordered Ti₂CN (Ti site)", "note": "In the lowest interstitial at least one of the host's atoms has left its own site, which may take a high barrier. The values assume that such an atom stays near, though it may go off altogether and leave the guest with a vacancy. By the quicker settings, the guest in the undisturbed crystal lies about 1.6 eV higher, and would have a higher solution energy, a stronger binding to vacancies and perhaps a lower barrier, by up to that much. That vacancy isn't a plain one: with the guest a host atom leaves its site. Its own record lists a doubt.", "r²SCAN": 3.94, "r²SCAN+rVV10": 4.02, "PBEsol": 4.17, "RPBE": 3.87}, {"member": "V₂N (N site)", "note": "N has 2 kinds of site, and its lowest vacancy found is on the Wyckoff site 2d with or without the guest.", "r²SCAN": 1.03, "r²SCAN+rVV10": 1.01, "PBEsol": 1.39, "RPBE": 1.13}, {"member": "V₂N (V site)", "r²SCAN": 1.92, "r²SCAN+rVV10": 1.94, "PBEsol": 2.15, "RPBE": 2.01}, {"member": "hexagonal VN (N site)", "r²SCAN": 5.61, "r²SCAN+rVV10": 5.7, "PBEsol": 5.54, "RPBE": 5.12}, {"member": "hexagonal VN (V site)", "r²SCAN": 2.34, "r²SCAN+rVV10": 2.41, "PBEsol": 2.6, "RPBE": 2.36}, {"member": "ZrN (N site)", "r²SCAN": 2.98, "r²SCAN+rVV10": 3.01, "PBEsol": 3.35, "RPBE": 3.1}, {"member": "ZrN (Zr site)", "r²SCAN": 1.46, "PBEsol": 1.57, "RPBE": 1.47}, {"member": "Nb₂N (N site)", "note": "N has 2 kinds of site, and its lowest vacancy found is on the Wyckoff site 2d with or without the guest.", "r²SCAN": 0.97, "r²SCAN+rVV10": 0.98, "PBEsol": 1.08, "RPBE": 0.99}, {"member": "Nb₂N (Nb site)", "r²SCAN": 2.35, "r²SCAN+rVV10": 2.4, "PBEsol": 2.53, "RPBE": 2.45}, {"member": "Nb₄N₃ (N site)", "note": "This crystal has empty places, and in the lowest interstitial at least one of its atoms has left its own site, which may take a high barrier. N has 2 kinds of site, and its lowest vacancy found is on the Wyckoff site 4d with or without the guest. Its own record lists a doubt.", "r²SCAN": 0.96, "r²SCAN+rVV10": 0.98, "PBEsol": 0.97, "RPBE": 0.85}, {"member": "Nb₄N₃ (Nb site)", "note": "This crystal has empty places, and in the lowest interstitial at least one of its atoms has left its own site, which may take a high barrier. Nb has 2 kinds of site, and its lowest vacancy found is on the Wyckoff site 4e with or without the guest. Its own record lists a doubt.", "r²SCAN": 2.09, "r²SCAN+rVV10": 2.12, "PBEsol": 1.75, "RPBE": 1.81}, {"member": "hexagonal NbN (N site)", "r²SCAN": 3.84, "r²SCAN+rVV10": 3.9, "PBEsol": 3.82, "RPBE": 3.54}, {"member": "hexagonal NbN (Nb site)", "r²SCAN": 2.74, "r²SCAN+rVV10": 2.8, "PBEsol": 2.99, "RPBE": 2.78}, {"member": "orthorhombic MoN (Mo site)", "note": "That vacancy isn't a plain one: with the guest a host atom leaves its site. Its own record lists a doubt.", "r²SCAN": 2.02, "r²SCAN+rVV10": 2.12, "PBEsol": 2.5, "RPBE": 2.09}, {"member": "orthorhombic MoN (N site)", "note": "Its own record lists a doubt.", "r²SCAN": 3.68, "r²SCAN+rVV10": 3.79, "PBEsol": 3.78, "RPBE": 3.31}, {"member": "HfN (Hf site)", "r²SCAN": 1.59, "r²SCAN+rVV10": 1.63, "PBEsol": 1.69, "RPBE": 1.58}, {"member": "HfN (N site)", "r²SCAN": 2.2, "r²SCAN+rVV10": 2.25, "PBEsol": 2.75, "RPBE": 2.32}, {"member": "Ta₂N (N site)", "note": "N has 2 kinds of site, and its lowest vacancy found is on the Wyckoff site 2d alone, and on the site 1a with the guest, so the binding energy includes that move.", "r²SCAN": 0.9, "r²SCAN+rVV10": 0.89, "PBEsol": 0.79, "RPBE": 0.83}, {"member": "Ta₂N (Ta site)", "r²SCAN": 2.51, "r²SCAN+rVV10": 2.56, "PBEsol": 2.64, "RPBE": 2.56}, {"member": "Ta₄N₅ (N site)", "note": "N has 2 kinds of site, and its lowest vacancy found is on the Wyckoff site 8h alone, and on the site 2b with the guest, so the binding energy includes that move.", "r²SCAN": 3.09, "r²SCAN+rVV10": 3.0, "PBEsol": 3.27, "RPBE": 3.2}, {"member": "Ta₄N₅ (Ta site)", "r²SCAN": 0.99, "r²SCAN+rVV10": 0.98, "PBEsol": 1.13, "RPBE": 1.1}, {"member": "Ta₅N₆ (N site)", "note": "Its own record lists a doubt.", "r²SCAN": 2.67, "r²SCAN+rVV10": 2.71, "PBEsol": 3.02, "RPBE": 2.69}, {"member": "Ta₅N₆ (Ta site)", "note": "Ta has 2 kinds of site, and its lowest vacancy found is on the Wyckoff site 4d alone, and on the site 6g with the guest, so the binding energy includes that move. The guest is hardly bound, or repelled, at the places tried near that vacancy, and one further off may bind it more. Its own record lists a doubt.", "r²SCAN": 0.04, "r²SCAN+rVV10": 0.01, "PBEsol": 0.38, "RPBE": 0.25}, {"member": "ordered Ta₄N₃ (N site)", "note": "N has 2 kinds of site, and its lowest vacancy found is on the Wyckoff site 4d alone, and on the site 2a with the guest, so the binding energy includes that move.", "r²SCAN": 1.11, "r²SCAN+rVV10": 1.1, "PBEsol": 0.83, "RPBE": 0.89}, {"member": "ordered TiTaN₂ (N site)", "note": "Its own record lists a doubt.", "r²SCAN": 3.23, "r²SCAN+rVV10": 3.34, "PBEsol": 4.54, "RPBE": 3.71}, {"member": "ordered TiTaN₂ (Ta site)", "note": "That vacancy isn't a plain one: when alone a host atom takes another element's site, and with the guest a host atom takes another element's site. Its own record lists a doubt.", "r²SCAN+rVV10": 1.67, "PBEsol": 2.08}, {"member": "ordered TiTaN₂ (Ti site)", "note": "Its own record lists a doubt.", "r²SCAN+rVV10": 1.66, "PBEsol": 1.96, "RPBE": 1.43}, {"member": "ε-TaN (N site)", "note": "Its own record lists a doubt.", "r²SCAN": 0.18, "r²SCAN+rVV10": 0.16, "PBEsol": 0.26, "RPBE": 0.25}, {"member": "ε-TaN (Ta site)", "note": "Ta has 2 kinds of site, and its lowest vacancy found is on the Wyckoff site 2d with or without the guest. Its own record lists a doubt.", "r²SCAN+rVV10": 1.91, "PBEsol": 1.89, "RPBE": 1.85}, {"member": "θ-TaN (N site)", "r²SCAN": 3.29, "r²SCAN+rVV10": 3.35, "PBEsol": 3.3, "RPBE": 3.02}, {"member": "θ-TaN (Ta site)", "r²SCAN": 3.44, "r²SCAN+rVV10": 3.5, "PBEsol": 3.53, "RPBE": 3.41}, {"member": "NbO-type WN (N site)", "note": "This crystal has empty places, and in the lowest interstitial at least one of its atoms has left its own site, which may take a high barrier. By the quicker settings, the guest in the undisturbed crystal lies about 2.6 eV higher, and would have a higher solution energy, a stronger binding to vacancies and perhaps a lower barrier, by up to that much. Its own record lists a doubt.", "r²SCAN": 3.27, "r²SCAN+rVV10": 3.32, "PBEsol": 3.43, "RPBE": 3.32}, {"member": "NbO-type WN (W site)", "note": "This crystal has empty places, and in the lowest interstitial at least one of its atoms has left its own site, which may take a high barrier. By the quicker settings, the guest in the undisturbed crystal lies about 2.6 eV higher, and would have a higher solution energy, a stronger binding to vacancies and perhaps a lower barrier, by up to that much. That vacancy isn't a plain one: with the guest a host atom leaves its site. Its own record lists a doubt.", "r²SCAN": 3.34, "r²SCAN+rVV10": 3.36, "PBEsol": 3.48, "RPBE": 3.36}]}]}